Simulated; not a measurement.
{"formula": "FrK2Ag3Bi2", "space_group": "R-3m", "property": "Bader charges", "method": {"name": "r²SCAN+rVV10, with Bader's analysis of the density", "program": "our DFT code", "known_error": "In our tests on over 100 crystals, our DFT code's and VASP's mean charges of an element differed by 0.01 e in the median, and by about 0.3 e at most, in perchlorates, where our DFT code's match a calculation with all the electrons."}, "notes": ["A Bader charge is not an oxidation state: in a salt it's usually smaller, and in an alloy it also counts how the atoms share the space.", "Our own script averages the atoms' charges, and gives any maximum of the density on a bond between two like atoms of a non-metal or metalloid to those atoms.", "The values leave out spin–orbit coupling.", "The remaining notes are on the crystal's structure and ground state.", "Nearly all the compounds of Fr from which the hull is built are copies of like elements' compounds, so a missing competing phase is likelier than usual.", "The gap in r²SCAN+rVV10 is typically 20 to 30% too narrow, by our tests.", "With spin–orbit coupling a gap in r²SCAN+rVV10 is usually too narrow, so it needn't be nearer the real one than the gap without."], "values": {"mean_charges_e": {"Fr": 0.67, "K": 0.76, "Ag": -0.24, "Bi": -0.74}, "mean_basin_volumes_Å3": {"Fr": 44.0, "K": 22.7, "Ag": 28.6, "Bi": 45.7}}, "structure": {"cell": {"a": 6.287, "c": 23.369}, "sites": [["Fr", "3a", 0, 0, 0], ["K", "6c", 0, 0, 0.4167], ["Ag", "9d", 0.5, 0, 0.5], ["Bi", "6c", 0, 0, 0.2572]], "relaxed_in": "r²SCAN+rVV10", "starting_structure": "a guess, made by putting other elements into another crystal's structure, with its cell estimated from like compounds, by learned potentials and a fit to DFT's volumes"}, "ground_state": {"method": "r²SCAN+rVV10", "program": "our DFT code", "energy_above_hull_meV_per_atom": 0, "magnetic_order": "none"}, "run_times": {"this_property": ["Our DFT code, r²SCAN+rVV10 single point with Bader charges (8 atoms, 196 k-points): 63 s on 4 vCPUs (Intel Xeon)."]}}